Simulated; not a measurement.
{"material": "P-4m2 AlGaAs₂(112) [zincblende (110)] on Fd-3m ZnGa₂O₄(110)", "family": "junctions of semiconductors and insulators", "design": {"substrate": "ZnGa2O4", "film": "AlGaAs2", "fit": 1}, "method": "One abrupt interface between two stoichiometric slabs in vacuum, at 0 K, with the film strained to the substrate. Indices are on the axes of each space group's standard setting. Each crystal was relaxed beforehand in r²SCAN+rVV10 in VASP. The learned potential PET-MAD ranked its faces and endings, and with D3 chose the arrangement, and but for magnetic metals and some other magnets set the film's thinning and inner displacements and each slab's far face, which DFT holds as they are. r²SCAN+rVV10 in our DFT code (PAW, 480 eV, dipole correction) relaxed up to 6 Å on each side of the interface, and the same atoms of each slab alone, for up to three pairs of endings. The values are those of the pair with the highest work of separation less the cost of its two cuts, which is the potential's less what the bare slabs gain in DFT. Band edges are those of the unstrained bulk crystals in HSE06, plus any spin–orbit shift from r²SCAN in VASP, lined up by the atoms' potentials in each slab's middle, and followed to the interface along any field there.", "check_against_measurements": {"summary": "The valence offsets were compared with published measurements on 103 pairs, whatever face was measured, and the conduction offsets on 40, many of them derived from measured gaps. They were 0.91 and 0.93 eV off (root mean square). Half of the valence offsets were within 0.38 eV, but 19 missed by over 1 eV, and the worst by 3.9 eV. Sorted afterwards, those with a face that is said to be made neutral by a partly filled plane, or with a warning of a field, did no better than predicting no change, and those with a gap of over 6 eV were about 1.2 eV off. The work and the dipole are unchecked. About a fifth of the library was added after this comparison: most of its magnets, ordered alloys and semimetals, every crystal of over 24 atoms, and those with Pr, Nd or a noble gas.", "properties": {"valence offset": {"bar": "missed, with a mean error in a change of 0.92 eV, against a bar of 0.35 and 1.76 for predicting no change", "least_change_taken_as_resolved": "0.95 eV"}, "conduction offset": {"bar": "missed, with a mean error in a change of 0.70 eV, against a bar of 0.35 and 1.42 for predicting no change", "least_change_taken_as_resolved": "0.95 eV"}}}, "known_limit": "Our DFT code often warns that a k-mesh, which is shifted off Γ, lacks the crystal's symmetry. For 107 bulk crystals with that warning, the HSE06 gaps were within 0.1 eV of VASP's. Its effect on the slabs is untested.", "warnings": ["AlGaAs₂ is a small ordered cell, which stands for a crystal whose mixed atoms are usually disordered. Its gap and band edges may differ from a random one's by a few tenths of an eV.", "Nothing tests how far the two crystals would react in time, or whether this interface could be grown. Other faces, endings or oxygen contents can give very different values."], "caution": "Some of these results are doubtful; see the notes after them.", "substrate": {"formula": "ZnGa2O4", "space_group": "Fd-3m", "lattice_lengths_A": [8.322, 8.322, 8.322], "face": "(110)", "cells_in_the_ending": 1, "outer_planes_before_relaxing": "GaO₂, Zn₂Ga₂O₄ at 1.6 Å, Ga₂O₄ at 3.1 Å (the cut goes through a plane of Ga₂O₄, and leaves it partly filled, with GaO₂)", "on_the_relaxed_bare_face": "each element's outermost atom lies at a depth of 0.0 Å for O, 0.4 Å for Ga and 1.4 Å for Zn", "hse06_gap_eV": 4.42, "r2scan_rvv10_gap_without_spin_orbit_coupling_eV": 3.2, "spin_orbit_coupling_included": true, "bare_ionisation_energy_eV": 8.62, "bare_electron_affinity_eV": 4.2}, "film": {"formula": "AlGaAs2", "space_group": "P-4m2", "lattice_lengths_A": [3.996, 3.996, 5.672], "face": "(112)", "cells_in_the_ending": 1, "outer_planes_before_relaxing": "AlGaAs₂, AlGaAs₂ at 2.0 Å", "on_the_relaxed_bare_face": "each element's outermost atom lies at a depth of 0.0 Å for As, 0.7 Å for Ga and 0.7 Å for Al", "note": "The lattice lengths are the unstrained crystal's, and the bare levels the strained film's.", "hse06_gap_eV": 1.75, "r2scan_rvv10_gap_without_spin_orbit_coupling_eV": 1.46, "spin_orbit_coupling_included": true, "bare_ionisation_energy_eV": 5.6, "bare_electron_affinity_eV": 3.85}, "fit": "1 cell of AlGaAs₂(112) on 1 of ZnGa₂O₄(110), with [1-10] along [1-10], in 49.0 Å² and 142 atoms; the film is strained by +4.1% and +3.9% in the plane and −2.0% along its normal", "values": {"valence_offset_eV": 2.98, "conduction_offset_eV": 0.31, "work_of_separation_J_per_m2": 1.39, "shortest_distance_across_A": 1.8, "interface_dipole_eV": -0.04, "alignment": "staggered (type II), with the lower conduction edge in ZnGa₂O₄ and the higher valence edge in AlGaAs₂"}, "standard_errors": {}, "definitions": {"valence_offset_eV": "The film's valence edge less the substrate's.", "conduction_offset_eV": "The film's conduction edge less the substrate's.", "work_of_separation_J_per_m2": "The energy to part the interface into two relaxed slabs, with the film still strained.", "shortest_distance_across_A": "The shortest distance between an atom of the substrate and one of the film.", "interface_dipole_eV": "How far joining raises the film's levels against the substrate's, from where a common vacuum level puts them."}, "search": ["the learned potential PET-MAD, with D3's dispersion, relaxed 32 placings, and has a work of separation of 1.39 J/m² for this one", "ZnGa₂O₄ ends, before relaxing and in one cell of its face, in GaO₂, Zn₂Ga₂O₄ at 1.6 Å, Ga₂O₄ at 3.1 Å (the cut goes through a plane of Ga₂O₄, and leaves it partly filled, with GaO₂)", "AlGaAs₂ ends, before relaxing and in one cell of its face, in AlGaAs₂, AlGaAs₂ at 2.0 Å", "AlGaAs₂'s indices are on its ordered cell's axes, and its (112) is the (110) face of its parent zincblende"], "other_endings": [], "bonding": "shortest distance across 1.80 Å (Al–O, the film's atom first); contacts within 1.17 times their covalent radii and 0.7 Å of both atoms' shortest: Al–O 2.0 per nm² at 1.80 Å, Ga–O 2.0 per nm² at 2.00 Å, As–Zn 2.0 per nm² at 2.70 Å, As–Ga 2.0 per nm² at 2.70 Å", "structure": {"cell_A": [[5.885, 0.0, 0.0], [0.0, 8.322, 0.0], [0.0, 0.0, 56.0]], "symbols": "O Ga O Zn Zn Ga Ga O O O O O O Ga Ga O O Zn Zn Ga Ga O O O O O O Ga Ga O O Zn Zn Ga Ga O O O O O O Ga Ga O O Zn Zn Ga Ga O O O O O O Ga Ga O O Zn Zn Ga Ga O O O O O O Ga Ga O O Zn Zn Ga Ga O O O O O O Ga Ga O O Zn Zn Ga Ga O O O O O Ga O As Ga Al As As Ga Al As As Ga Al As As Ga Al As As Ga Al As As Ga Al As As Ga Al As As Ga Al As As Ga Al As As Ga Al As As Ga Al As", "substrate_atoms": 98, "positions_from_the_learned_potential_A": [[2.95, 4.87, 7.03], [2.95, 3.18, 7.45], [2.94, 1.29, 7.41], [2.94, 6.18, 8.42], [5.88, 3.94, 9.04], [1.6, 0.92, 8.81], [4.28, 0.91, 8.81], [4.34, 2.92, 8.78], [4.46, 7.41, 8.73], [1.55, 2.93, 8.78], [1.43, 7.41, 8.73], [2.94, 1.16, 10.18], [0.0, 0.96, 9.92], [0.0, 7.22, 9.99], [2.94, 3.12, 10.26], [2.94, 5.07, 10.29], [0.0, 5.3, 10.31], [5.88, 2.03, 11.63], [2.94, 8.23, 11.7], [4.4, 5.24, 11.65], [1.49, 5.24, 11.65], [1.31, 7.18, 11.63], [1.58, 3.22, 11.66], [4.57, 7.18, 11.63], [4.31, 3.22, 11.66], [0.0, 5.3, 12.97], [2.94, 5.11, 12.97], [2.94, 3.12, 13.11], [0.0, 7.28, 13.11], [0.0, 0.95, 13.24], [2.94, 1.14, 13.24], [2.94, 6.24, 14.58], [0.0, 4.16, 14.58], [1.47, 1.04, 14.58], [4.41, 1.04, 14.58], [4.28, 3.03, 14.58], [4.55, 7.38, 14.58], [1.61, 3.03, 14.58], [1.34, 7.38, 14.58], [2.94, 1.14, 15.92], [0.0, 0.95, 15.92], [0.0, 7.28, 16.05], [2.94, 3.12, 16.05], [2.94, 5.11, 16.19], [0.0, 5.3, 16.19], [0.0, 2.08, 17.52], [2.94, 0.0, 17.52], [4.41, 5.2, 17.52], [1.47, 5.2, 17.52], [1.34, 7.19, 17.52], [1.61, 3.22, 17.52], [4.55, 7.19, 17.52], [4.28, 3.22, 17.52], [0.0, 5.3, 18.86], [2.94, 5.11, 18.86], [2.94, 3.12, 18.99], [0.0, 7.28, 18.99], [0.0, 0.95, 19.13], [2.94, 1.14, 19.13], [2.94, 6.24, 20.47], [0.0, 4.16, 20.47], [1.47, 1.04, 20.47], [4.41, 1.04, 20.47], [4.28, 3.03, 20.47], [4.55, 7.38, 20.47], [1.61, 3.03, 20.47], [1.34, 7.38, 20.47], [2.94, 1.14, 21.8], [0.0, 0.95, 21.8], [0.0, 7.28, 21.94], [2.94, 3.12, 21.94], [2.94, 5.11, 22.07], [0.0, 5.3, 22.07], [0.0, 2.08, 23.37], [2.94, 8.23, 23.32], [4.42, 5.22, 23.39], [1.46, 5.22, 23.4], [1.3, 7.17, 23.42], [1.59, 3.23, 23.37], [4.57, 7.17, 23.43], [4.3, 3.23, 23.39], [5.87, 5.25, 24.85], [2.95, 5.09, 24.73], [2.95, 3.14, 24.77], [5.86, 7.21, 25.0], [5.85, 1.03, 25.09], [2.96, 1.18, 24.87], [2.96, 6.31, 26.28], [5.84, 4.08, 26.44], [1.54, 0.98, 26.13], [4.3, 0.98, 26.22], [4.23, 2.96, 26.36], [4.47, 7.48, 26.3], [1.56, 2.98, 26.17], [1.42, 7.47, 26.21], [2.82, 1.29, 27.68], [2.77, 3.27, 27.6], [2.92, 5.1, 27.85], [0.47, 7.57, 48.97], [1.65, 5.51, 48.32], [1.65, 1.33, 48.32], [0.51, 3.42, 48.96], [3.59, 1.34, 46.85], [5.01, 7.58, 46.89], [5.01, 3.42, 46.92], [3.58, 5.5, 46.82], [0.6, 3.44, 44.9], [2.05, 1.35, 44.86], [2.05, 5.51, 44.86], [0.61, 7.58, 44.87], [3.56, 5.52, 42.92], [5.0, 3.43, 42.91], [5.0, 7.59, 42.91], [3.57, 1.34, 42.91], [0.62, 7.6, 40.95], [2.06, 5.51, 40.95], [2.06, 1.34, 40.95], [0.62, 3.41, 40.95], [3.56, 1.35, 38.99], [5.0, 7.58, 38.99], [5.0, 3.42, 38.99], [3.57, 5.49, 38.99], [0.62, 3.42, 37.03], [2.06, 1.33, 37.03], [2.06, 5.49, 37.03], [0.62, 7.56, 37.02], [3.56, 5.49, 35.07], [5.0, 3.4, 35.06], [5.0, 7.56, 35.07], [3.57, 1.31, 35.06], [0.63, 7.58, 33.14], [2.06, 5.49, 33.1], [2.06, 1.33, 33.11], [0.61, 3.4, 33.08], [3.59, 1.33, 31.18], [5.05, 7.55, 31.13], [4.98, 3.45, 31.1], [3.56, 5.51, 31.15], [0.51, 3.47, 29.07], [1.89, 1.07, 29.43], [1.93, 5.55, 29.28], [0.42, 7.53, 29.06]], "relaxed_positions_A": [[2.95, 4.87, 7.03], [2.95, 3.18, 7.45], [2.94, 1.29, 7.41], [2.94, 6.18, 8.42], [5.88, 3.94, 9.04], [1.6, 0.92, 8.81], [4.28, 0.91, 8.81], [4.34, 2.92, 8.78], [4.46, 7.41, 8.73], [1.55, 2.93, 8.78], [1.43, 7.41, 8.73], [2.94, 1.16, 10.18], [0.0, 0.96, 9.92], [0.0, 7.22, 9.99], [2.94, 3.12, 10.26], [2.94, 5.07, 10.29], [0.0, 5.3, 10.31], [5.88, 2.03, 11.63], [2.94, 8.23, 11.7], [4.4, 5.24, 11.65], [1.49, 5.24, 11.65], [1.31, 7.18, 11.63], [1.58, 3.22, 11.66], [4.57, 7.18, 11.63], [4.31, 3.22, 11.66], [0.0, 5.3, 12.97], [2.94, 5.11, 12.97], [2.94, 3.12, 13.11], [0.0, 7.28, 13.11], [0.0, 0.95, 13.24], [2.94, 1.14, 13.24], [2.94, 6.24, 14.58], [0.0, 4.16, 14.58], [1.47, 1.04, 14.58], [4.41, 1.04, 14.58], [4.28, 3.03, 14.58], [4.55, 7.38, 14.58], [1.61, 3.03, 14.58], [1.34, 7.38, 14.58], [2.94, 1.14, 15.92], [0.0, 0.95, 15.92], [0.0, 7.28, 16.05], [2.94, 3.12, 16.05], [2.94, 5.11, 16.19], [0.0, 5.3, 16.19], [0.0, 2.08, 17.52], [2.94, 0.0, 17.52], [4.41, 5.2, 17.52], [1.47, 5.2, 17.52], [1.34, 7.19, 17.52], [1.61, 3.22, 17.52], [4.55, 7.19, 17.52], [4.28, 3.22, 17.52], [0.0, 5.3, 18.86], [2.94, 5.11, 18.86], [2.94, 3.12, 18.99], [0.0, 7.28, 18.99], [0.0, 0.95, 19.13], [2.94, 1.14, 19.13], [2.94, 6.24, 20.47], [0.0, 4.16, 20.47], [1.47, 1.04, 20.47], [4.41, 1.04, 20.47], [4.28, 3.03, 20.47], [4.55, 7.38, 20.47], [1.61, 3.03, 20.47], [1.34, 7.38, 20.47], [2.94, 1.14, 21.8], [0.0, 0.95, 21.8], [0.0, 7.28, 21.94], [2.94, 3.12, 21.94], [2.94, 5.11, 22.07], [0.0, 5.3, 22.07], [0.0, 2.08, 23.4], [2.94, 8.23, 23.35], [4.42, 5.21, 23.4], [1.46, 5.21, 23.42], [1.31, 7.17, 23.4], [1.59, 3.23, 23.36], [4.57, 7.17, 23.42], [4.3, 3.23, 23.38], [5.87, 5.25, 24.83], [2.95, 5.09, 24.72], [2.95, 3.14, 24.78], [5.87, 7.21, 25.01], [5.85, 1.02, 25.08], [2.96, 1.17, 24.87], [2.97, 6.3, 26.3], [5.84, 4.09, 26.49], [1.54, 0.98, 26.15], [4.31, 0.99, 26.24], [4.23, 2.97, 26.34], [4.47, 7.48, 26.27], [1.56, 2.99, 26.16], [1.44, 7.46, 26.18], [2.83, 1.29, 27.67], [2.77, 3.27, 27.6], [2.93, 5.1, 27.86], [0.46, 7.61, 48.98], [1.64, 5.54, 48.33], [1.64, 1.36, 48.33], [0.49, 3.45, 48.96], [3.58, 1.38, 46.85], [5.0, 7.62, 46.9], [5.0, 3.45, 46.92], [3.57, 5.53, 46.83], [0.58, 3.47, 44.9], [2.03, 1.39, 44.87], [2.04, 5.54, 44.87], [0.6, 7.62, 44.88], [3.55, 5.56, 42.92], [4.99, 3.47, 42.92], [4.99, 7.63, 42.92], [3.56, 1.38, 42.92], [0.61, 7.63, 40.96], [2.04, 5.54, 40.96], [2.05, 1.38, 40.96], [0.61, 3.45, 40.96], [3.55, 1.38, 39.0], [4.99, 7.61, 39.0], [4.99, 3.45, 39.0], [3.56, 5.52, 38.99], [0.61, 3.45, 37.04], [2.04, 1.36, 37.03], [2.05, 5.52, 37.04], [0.61, 7.59, 37.03], [3.55, 5.53, 35.08], [4.99, 3.44, 35.07], [4.99, 7.6, 35.07], [3.56, 1.34, 35.07], [0.62, 7.6, 33.12], [2.04, 5.52, 33.12], [2.04, 1.36, 33.12], [0.61, 3.43, 33.08], [3.59, 1.36, 31.17], [5.03, 7.58, 31.13], [4.97, 3.48, 31.12], [3.54, 5.55, 31.15], [0.51, 3.5, 29.06], [1.9, 1.08, 29.43], [1.94, 5.58, 29.28], [0.41, 7.56, 29.03]], "largest_force_eV_per_A": 0.065}, "notes_on_the_results": {"warnings": ["ZnGa₂O₄'s bare levels, and so the dipole, are those of its partly filled plane, and may be far from a real surface's. So may the line-up, where the crystals hardly bond."]}, "run_times": ["structure search with the learned potential PET-MAD and D3 (142 atoms): 426 s on 16 vCPUs (AMD EPYC).", "r²SCAN+rVV10 potentials and edges of a bulk crystal in our DFT code, 2 runs (4 to 14 atoms): 4 to 7 s each on 16 vCPUs (AMD EPYC, Intel Xeon).", "HSE06 band edges of a bulk crystal in our DFT code, 2 runs (4 to 14 atoms): 9 to 18 s each on 16 vCPUs (AMD EPYC, Intel Xeon).", "r²SCAN+rVV10 relaxation of a slab in our DFT code, 3 runs (44 to 142 atoms): 33 to 1,011 s each on 16 vCPUs (AMD EPYC, Intel Xeon).", "r²SCAN+rVV10 single point of a slab in our DFT code, 3 runs (44 to 142 atoms): 47 to 495 s each on 16 vCPUs (Intel Xeon)."]}